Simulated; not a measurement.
{"film": "amorphous In–Ga–Zn oxide (In:Ga:Zn = 2:1:2)", "defect": "an added H₂ molecule", "series": "H₂ molecules in amorphous In–Ga–Zn oxide (In:Ga:Zn = 2:1:2), from site to site", "method": "Plane-wave PAW DFT in our DFT code, at the one k-point (¼, ¼, ¼) and at the film's own fixed lattice. r²SCAN found the structures, with the middle of a smooth cutoff at 330 eV in the searches and then at 540 eV. HSE06, DD-PBE0 and HISS are single points at those structures, at 510 eV. DD-PBE0 has 1/ε∞ = 0.265 of exact exchange, by the film's calculated ε∞, and HISS is a double range-separated hybrid. An even number of electrons was relaxed without spin, and then tested for a lower magnetic state in r²SCAN, but in the hybrids only at saddles with a narrow gap. \"HSE06, relaxed\" is no single point, but has each structure converged again in HSE06. At each charge DFT relaxed starting structures about the site, and for a full shell that stayed there a learned potential proposed more. The lowest form at the site was taken, which needn't be the lowest in the cell. Where hops were searched, it then settled, step by step, into any lower minimum that it reaches with its electrons kept, either over less than 0.2 eV or, if that minimum is no hop away, by a way no higher than its lowest hop. Values are for the settled form unless they say otherwise. Only intact H₂ was searched, and a split pair may lie lower. Its turning is treated as a harmonic vibration, which is crude in a wide void. A hop moves an O or H by over 1.5 Å to another site, or changes what an H is bonded to. It keeps any trapped electrons at every minimum and saddle on its way, and in r²SCAN has a barrier back of at least 0.15 eV. Its barrier is r²SCAN's highest saddle over the start, with no zero-point energy or correction for images. Where it has several, those within 0.1 eV of that one were tested too, and some lower ones, as where its prefactor is large. Its rate adds the waiting time over any of them that lengthens the wait by a quarter or more in some method. An untested one may still be the slowest. A rate is along that one way, and counts no time in any minimum but the start. A hop's end may fall further. A single hop may be undone, so these aren't the activation energies of diffusion. Climbing-image nudged elastic bands (NEBs) ran towards the likeliest neighbouring minima. A saddle was sought at each hump, and any that converged was relaxed down both sides, until saddles, or NEBs with no hump, joined the two ends, or a few rounds had run. The lowest hops found are given, with each sort of end in turn. Rates are from harmonic transition-state theory with quantum modes and no thermal expansion, times Skodje and Truhlar's tunnelling factor for a parabolic barrier. A prefactor is one saddle's rate divided by exp(−barrier/kT), so it includes the zero-point energy, which the barrier leaves out. Every method's rate has r²SCAN's prefactor, in which any other mode within 15 cm⁻¹ of zero counts as 15. The modes are the whole cell's, at the lower cutoff. Structures and charges are r²SCAN's. In, Ga and Zn count as bonded to O within 2.65, 2.35 and 2.5 Å, and to H within 2.45, 2.2 and 2.25. A bond to O is broken or made if it passes that by 0.15 Å on both sides. Coordinates are in Å from the O, the vacant site, the H or the middle of two H.", "film's_making": "The film is modelled by 7 cubic, periodic and stoichiometric cells of 161 atoms, with no surface and no hydrogen of their own. A learned potential cooled each from a melt, at 10 K/ps from 1,900 to 700 K, at no pressure. 1 more of this film's cells was dropped for beginning to crystallise. r²SCAN relaxed the cells to zero pressure, though a cube keeps a shear stress of about 1 GPa, and aged them: it put a vacancy (neutral, and +2) or a proton at each O, or a hydride beside each metal atom, relaxed, undid that and relaxed again, and kept any form that was over 0.04 eV lower with no O–O or metal–metal bond. A wider search can still find lower ones. A sputtered or ALD film isn't made so, and its structure may differ.", "known_errors": "At 34 sites r²SCAN's search was repeated with twice the effort and another seed. Of their 50 lowest barriers, 37 stayed within 0.05 eV. The rest moved by a median of 24%, and three several-fold, mostly as the defect began in another form. At the full cutoff and with opposite finite differences, 12 hops' r²SCAN prefactors moved by 0.08 of a decade (root mean square; 20%), but the harmonic approximation itself wasn't tested. Converged again in cells eight times as large, in r²SCAN at the lower cutoff, 61 barriers moved by 0.10 eV (root mean square; 12% of their mean), and most where the defect rearranges the film widely. Nine more had saddles whose filled level lay over r²SCAN's conduction edge or within 0.3 eV of it, and at least four of those ionised. Even with their electrons kept at the defect, the nine fell by 25% on average (17% in HSE06 at those structures), and two by over 75%. At the same structures, 31 r²SCAN barriers differed in VASP by 0.05 eV (root mean square; 6%). Against the RPA at the same structures, 36 barriers of defects with H were on average 12% lower in r²SCAN, and 7 to 8% in HSE06 and DD-PBE0, while HISS's scattered by 12%. For 24 of bare vacancies, the root mean square difference was 5% in HSE06 and DD-PBE0, 10% in r²SCAN and 14% in HISS.", "lab_check": "We found no measured barrier or rate that is known to be this defect's, so these values are unchecked. Models of films' anneals and transistors' drift that were built on like calculations have missed their tests against measurements.", "cell": {"atoms": "In28 Ga14 Zn28 O91", "side_Å": 12.74, "film's_density_g/cm³": 6.03}, "site": "cell 1, site 118, an O that was chosen beside its cell's widest void", "charges": [{"charge": "0", "start": {"hydrogen_is": "H₂", "hydrogen": [{"nearest_O_Å": 2.289, "other_H_Å": 0.751, "Bader_charge_e": -0.02}, {"nearest_O_Å": 2.301, "other_H_Å": 0.751, "Bader_charge_e": 0.0}]}, "search": "33 relaxations at neighbouring places, 31 NEBs and 36 saddles", "hops": [{"hop": "from H₂ to one H on metal and a hydroxyl", "saddles_on_the_way": 1, "H_moves_Å": [0.95, 1.4], "film's_change": {"furthest_move": "Ga by 0.55 Å", "move_over_0.5_Å": "1 Ga", "bonds_broken": "1 In–O, 1 Ga–O and 1 Zn–O", "bonds_made": "1 Ga–O and 1 Zn–O"}, "saddle": {"its_unstable_mode_moves_most": "H", "hydrogen": [{"nearest_O_Å": 2.249, "its_metals": "Zn at 1.80 Å (4 O)", "other_H_Å": 0.944, "Bader_charge_e": -0.38}, {"nearest_O_Å": 1.308, "next_O_Å": 2.82, "between_those_O_Å": 3.55, "nearest_O's_metals": "In at 2.14 Å (5 O), In at 2.20 Å (5 O), In at 2.32 Å (6 O)", "its_metals": "Zn at 2.16 Å (4 O)", "other_H_Å": 0.944, "Bader_charge_e": 0.36}], "atoms_within_3.5_Å_of_the_moving_H_xyz": "H 0.00 0.00 0.00; H -0.42 0.84 -0.04; O 0.57 -1.17 -0.06; Zn 0.59 1.74 1.14; In 0.48 -1.18 -2.38; In 2.69 -0.57 -0.15; In -0.56 -2.43 1.24; O -0.38 0.93 2.63; O 2.01 0.22 -2.04; O -0.69 0.75 -2.70; O 2.52 0.85 1.46; In 0.74 2.15 -2.09; O 1.58 2.64 -0.32; O -2.42 -1.29 1.60; Ga -2.16 0.59 2.26; O -3.13 1.06 0.75", "imaginary_wavenumber_cm⁻¹": 678}, "end": {"hydrogen_is": "one H on metal and a hydroxyl", "hydrogen": [{"nearest_O_Å": 2.434, "its_metals": "Zn at 1.67 Å (4 O), In at 2.31 Å (5 O)", "other_H_Å": 1.445, "Bader_charge_e": -0.48}, {"nearest_O_Å": 1.006, "next_O_Å": 2.81, "between_those_O_Å": 2.82, "nearest_O's_metals": "In at 2.16 Å (5 O), In at 2.29 Å (5 O), In at 2.43 Å (6 O)", "other_H_Å": 1.445, "Bader_charge_e": 0.55}]}, "end_over_the_start_eV": {"r²SCAN": 0.17, "HSE06": 0.06, "DD-PBE0": 0.07, "HISS": 0.12, "HSE06, relaxed": 0.05}, "barrier_eV": {"r²SCAN": 0.37, "HSE06": 0.33, "DD-PBE0": 0.35, "HISS": 0.44, "HSE06, relaxed": 0.33}, "barrier's_range_across_methods": {"eV": 0.11, "percent_of_their_mean": 30}, "zero-point_change_eV": -0.01, "rates": {"100 °C": {"prefactor_THz": 1.7, "log10_of_the_rate_per_second": {"r²SCAN": 7.3, "HSE06": 7.7, "DD-PBE0": 7.5, "HISS": 6.3, "HSE06, relaxed": 7.7}, "range_in_decades": 1.5, "H's_rate_over_D's": 2.4}, "250 °C": {"prefactor_THz": 0.95, "log10_of_the_rate_per_second": {"r²SCAN": 8.4, "HSE06": 8.8, "DD-PBE0": 8.6, "HISS": 7.7, "HSE06, relaxed": 8.8}, "range_in_decades": 1.1, "H's_rate_over_D's": 2.2}, "400 °C": {"prefactor_THz": 0.65, "log10_of_the_rate_per_second": {"r²SCAN": 9.1, "HSE06": 9.3, "DD-PBE0": 9.2, "HISS": 8.5, "HSE06, relaxed": 9.3}, "range_in_decades": 0.8, "H's_rate_over_D's": 2.0}}}, {"hop": "H₂ moves to another place", "saddles_on_the_way": 3, "H_moves_Å": [5.61, 5.82], "film's_change": {"furthest_move": "Zn by 0.83 Å", "move_over_0.5_Å": "1 Zn and 1 O", "bonds_broken": "1 Zn–O", "bonds_made": "1 Zn–O"}, "saddle": {"its_unstable_mode_moves_most": "H", "hydrogen": [{"nearest_O_Å": 1.89, "its_metals": "Zn at 2.15 Å (5 O), In at 2.34 Å (4 O)", "other_H_Å": 0.759, "Bader_charge_e": 0.0}, {"nearest_O_Å": 2.113, "its_metals": "Zn at 2.20 Å (5 O), In at 2.26 Å (4 O)", "other_H_Å": 0.759, "Bader_charge_e": -0.01}], "atoms_within_3.5_Å_of_the_moving_H_xyz": "H 0.00 0.00 0.00; H 0.39 -0.62 0.21; O -0.02 1.44 -1.55; O -1.32 1.18 1.27; Zn 1.13 -0.55 -1.81; In -1.70 -0.80 1.27; O 2.06 -1.50 0.17; O -2.51 -1.20 -0.57; O -0.60 -1.20 -2.52; In -1.03 2.74 -0.21; O -0.54 -2.48 1.60; Zn -1.31 0.72 -2.75; O 2.70 0.66 -1.55; Ga 3.22 -0.09 0.05; Ga -1.75 -2.39 -1.77; Zn -0.65 1.87 2.86", "imaginary_wavenumber_cm⁻¹": 59}, "end": {"hydrogen_is": "H₂", "hydrogen": [{"nearest_O_Å": 2.088, "other_H_Å": 0.746, "Bader_charge_e": 0.0}, {"nearest_O_Å": 2.142, "other_H_Å": 0.746, "Bader_charge_e": -0.03}]}, "end_over_the_start_eV": {"r²SCAN": 0.26, "HSE06": 0.32, "DD-PBE0": 0.32, "HISS": 0.4, "HSE06, relaxed": 0.31}, "barrier_eV": {"r²SCAN": 0.69, "HSE06": 0.74, "DD-PBE0": 0.75, "HISS": 0.8, "HSE06, relaxed": 0.74}, "barrier's_range_across_methods": {"eV": 0.12, "percent_of_their_mean": 16}, "zero-point_change_eV": 0.04, "rates": {"100 °C": {"prefactor_THz": 2.6, "log10_of_the_rate_per_second": {"r²SCAN": 3.2, "HSE06": 2.4, "DD-PBE0": 2.3, "HISS": 1.6, "HSE06, relaxed": 2.5}, "range_in_decades": 1.6, "H's_rate_over_D's": 0.9}, "250 °C": {"prefactor_THz": 3.2, "log10_of_the_rate_per_second": {"r²SCAN": 5.9, "HSE06": 5.4, "DD-PBE0": 5.3, "HISS": 4.8, "HSE06, relaxed": 5.4}, "range_in_decades": 1.1, "H's_rate_over_D's": 1.0}, "400 °C": {"prefactor_THz": 3.5, "log10_of_the_rate_per_second": {"r²SCAN": 7.4, "HSE06": 7.0, "DD-PBE0": 6.9, "HISS": 6.5, "HSE06, relaxed": 7.0}, "range_in_decades": 0.9, "H's_rate_over_D's": 1.0}}}, {"hop": "from H₂ to one H on metal and a hydroxyl", "saddles_on_the_way": 1, "H_moves_Å": [0.42, 1.46], "film's_change": {"furthest_move": "O by 0.89 Å", "move_over_0.5_Å": "1 O", "bonds_broken": "1 In–O"}, "saddle": {"its_unstable_mode_moves_most": "H", "hydrogen": [{"nearest_O_Å": 2.257, "its_metals": "Zn at 1.85 Å (4 O)", "other_H_Å": 0.983, "Bader_charge_e": -0.4}, {"nearest_O_Å": 1.289, "next_O_Å": 2.48, "between_those_O_Å": 2.93, "nearest_O's_metals": "Zn at 1.98 Å (4 O), Ga at 2.01 Å (5 O), In at 2.19 Å (5 O)", "other_H_Å": 0.983, "Bader_charge_e": 0.37}], "atoms_within_3.5_Å_of_the_moving_H_xyz": "H 0.00 0.00 0.00; H 0.42 0.83 -0.31; O -0.64 -0.92 0.64; Ga -0.90 0.61 1.92; Zn 1.78 1.50 0.76; O 2.07 -1.30 -0.39; Zn -2.50 -0.75 -0.03; O -2.26 1.07 0.74; O 0.88 0.83 2.36; In 0.88 -2.48 0.86; O 0.81 0.69 -2.95; In -1.06 -0.26 -3.01; O 0.00 -2.04 -2.72; In 1.91 -1.19 -2.57; O -2.69 -0.88 -1.91", "imaginary_wavenumber_cm⁻¹": 928}, "end": {"hydrogen_is": "one H on metal and a hydroxyl", "hydrogen": [{"nearest_O_Å": 2.69, "its_metals": "Zn at 1.65 Å (4 O)", "other_H_Å": 1.885, "Bader_charge_e": -0.47}, {"nearest_O_Å": 0.98, "next_O_Å": 2.28, "between_those_O_Å": 2.85, "nearest_O's_metals": "Zn at 2.05 Å (4 O), Ga at 2.09 Å (5 O), In at 2.36 Å (6 O)", "other_H_Å": 1.885, "Bader_charge_e": 0.57}]}, "end_over_the_start_eV": {"r²SCAN": 0.59, "HSE06": 0.52, "DD-PBE0": 0.53, "HISS": 0.61, "HSE06, relaxed": 0.51}, "barrier_eV": {"r²SCAN": 0.94, "HSE06": 0.93, "DD-PBE0": 0.94, "HISS": 1.03, "HSE06, relaxed": 0.92}, "barrier's_range_across_methods": {"eV": 0.11, "percent_of_their_mean": 12}, "zero-point_change_eV": -0.04, "rates": {"100 °C": {"prefactor_THz": 22.0, "log10_of_the_rate_per_second": {"r²SCAN": 0.7, "HSE06": 0.8, "DD-PBE0": 0.7, "HISS": -0.6, "HSE06, relaxed": 0.9}, "range_in_decades": 1.5, "H's_rate_over_D's": 3.3}, "250 °C": {"prefactor_THz": 9.1, "log10_of_the_rate_per_second": {"r²SCAN": 3.9, "HSE06": 4.0, "DD-PBE0": 3.9, "HISS": 3.0, "HSE06, relaxed": 4.1}, "range_in_decades": 1.1, "H's_rate_over_D's": 2.6}, "400 °C": {"prefactor_THz": 5.5, "log10_of_the_rate_per_second": {"r²SCAN": 5.7, "HSE06": 5.8, "DD-PBE0": 5.7, "HISS": 5.0, "HSE06, relaxed": 5.8}, "range_in_decades": 0.8, "H's_rate_over_D's": 2.3}}}]}], "note_on_the_runs": "A run of rough relaxations has up to four, with the time of all and the steps of the longest.", "run_times": ["rough r²SCAN relaxations of a search, in our DFT code, 9 runs (163 atoms): 155 to 545 s each on 8 vCPUs (AMD EPYC).", "rough r²SCAN bands, with their saddles and descents, in our DFT code, 31 runs (163 atoms): 102 to 1,879 s each on 8 vCPUs (AMD EPYC, Intel Xeon).", "r²SCAN saddle search and single point, in our DFT code, 3 runs (163 atoms): 198 to 447 s each on 8 vCPUs (AMD EPYC, Intel Xeon).", "single points in HSE06, DD-PBE0, HISS, with the search for lower states, in our DFT code, 6 runs (163 atoms): 36 to 60 s each on one H200.", "HSE06 saddle search and single point, in our DFT code, 3 runs (163 atoms): 26 to 28 s each on one H200.", "r²SCAN relaxation and single point, in our DFT code, 3 runs (163 atoms): 190 to 243 s each on 8 vCPUs (AMD EPYC, Intel Xeon).", "HSE06 relaxation and single point, in our DFT code (163 atoms): 22 s on one H100.", "the whole cell's rough r²SCAN force constants, by finite differences, in our DFT code, 4 runs (163 atoms): 152 to 154 s each on one H200.", "HSE06 relaxation and single point, in our DFT code, 2 runs (163 atoms): 21 s each on one H200."]}